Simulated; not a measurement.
{"formula": "CrSiS3", "space_group": "R-3", "property": "orbital make-up of the electronic states", "method": {"name": "r²SCAN+rVV10, with Löwdin's projections of the states", "program": "our DFT code", "known_error": "In our tests on 61 crystals, our DFT code and VASP agreed within 0.05 eV on a centre and 1 point on a share nine times in ten, but another choice of orbitals often changes a share by 10 to 60% of itself, and typically moves a centre by 0.1 eV, or by 0.3 for an early metal's d and 0.7 for a metal's p."}, "notes": ["Our DFT code projects the states on free atoms' orbitals, made orthogonal by Löwdin's method, and our own script averages over energy, so counts and shares are approximate.", "A shell's centre is the mean energy of the middle 80% of its filled states, over all its element's atoms, and its marks are the means around their 10% and 90% points. Its count includes its share of the bonds, so a formally empty shell has one too.", "Energies are from the valence-band top, and states are counted down to −17 eV. A shell may have gaps between its marks, so its centre is a mean and needn't be a level. Weight in a distant band can pull a mark far out, and the centre too.", "The shares of the highest filled and the lowest empty state are means over any states that are degenerate with them. Those within 0.3 eV can differ, since a flatter band nearby can outweigh that state.", "The rest of the states lies in shells that aren't named, such as most elements' outer s, or in no orbital, as between the atoms. Most metals' empty p shells aren't projected on, so their neighbours' counts and shares take in part of that weight.", "The remaining notes are on the crystal's structure and ground state.", "Without a U, the gap in r²SCAN+rVV10 of a compound with moments on an open d shell can be several times too narrow.", "r²SCAN+rVV10 can choose the wrong magnetic order, or give one to a crystal that really has none."], "values": {"filled_shells": {"Cr 3d": {"electrons_per_atom": 4.7, "centre_eV": -2.06, "lower_mark_eV": -4.9, "upper_mark_eV": -0.7}, "Si 3p": {"electrons_per_atom": 2.4, "centre_eV": null, "lower_mark_eV": null, "upper_mark_eV": -0.8}, "S 3p": {"electrons_per_atom": 4.6, "centre_eV": -2.88, "lower_mark_eV": -5.6, "upper_mark_eV": -0.8}}, "shares_within_0.3_eV_of_the_valence_band_top_percent": {"S 3p": 57, "Si 3p": 20, "Cr 3d": 15, "the rest": 9}, "shares_within_0.3_eV_of_the_conduction_band_bottom_percent": {"Cr 3d": 57, "S 3p": 29, "Si 3p": 4, "the rest": 10}, "shares_of_the_highest_filled_state_percent": {"S 3p": 61, "Si 3p": 19, "Cr 3d": 10, "the rest": 9}, "shares_of_the_lowest_empty_state_percent": {"Cr 3d": 58, "S 3p": 25, "Si 3p": 5, "the rest": 12}}, "structure": {"cell": {"a": 5.894, "c": 18.845}, "sites": [["Cr", "6c", 0, 0, 0.1663], ["Si", "6c", 0, 0, 0.4414], ["S", "18f", 0.0014, 0.356, 0.4179]], "relaxed_in": "r²SCAN+rVV10", "starting_structure": "a guess, made by putting other elements into another crystal's structure, and relaxing or resizing it with learned potentials"}, "ground_state": {"method": "r²SCAN+rVV10", "program": "our DFT code", "energy_above_hull_meV_per_atom": 25, "magnetic_order": "antiferromagnetic"}, "notes_on_the_results": {"notes": ["Part of Si 3p lies far down, among the s bands, which pull its lower mark down to −13.1 eV, and can pull its centre too, which comes out at −5.92 eV, so neither is given as a value."]}, "run_times": {"this_property": ["Our DFT code, r²SCAN+rVV10 single point with density of states (10 atoms, 5×5×5 k-mesh, 11×11×11 k-mesh for the density of states, spin-polarised): 44 s on 16 vCPUs (AMD EPYC)."]}}